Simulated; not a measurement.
{"material": "P2/c GdTaO₄(001) on Fm-3m CaF₂(110)", "family": "junctions of semiconductors and insulators", "design": {"substrate": "CaF2", "film": "GdTaO4", "fit": 1}, "method": "One abrupt interface between two stoichiometric slabs in vacuum, at 0 K, with the film strained to the substrate. Indices are on the axes of each space group's standard setting. Each crystal was relaxed beforehand in r²SCAN+rVV10 in VASP. The learned potential PET-MAD ranked its faces and endings, and with D3 chose the arrangement, and but for magnetic metals and some other magnets set the film's thinning and inner displacements and each slab's far face, which DFT holds as they are. r²SCAN+rVV10 in our DFT code (PAW, 480 eV, dipole correction) relaxed up to 6 Å on each side of the interface, and the same atoms of each slab alone, for up to three pairs of endings. The values are those of the pair with the highest work of separation less the cost of its two cuts, which is the potential's less what the bare slabs gain in DFT. Band edges are those of the unstrained bulk crystals in HSE06, plus any spin–orbit shift from r²SCAN in VASP, lined up by the atoms' potentials in each slab's middle, and followed to the interface along any field there.", "check_against_measurements": {"summary": "The valence offsets were compared with published measurements on 103 pairs, whatever face was measured, and the conduction offsets on 40, many of them derived from measured gaps. They were 0.91 and 0.93 eV off (root mean square). Half of the valence offsets were within 0.38 eV, but 19 missed by over 1 eV, and the worst by 3.9 eV. Sorted afterwards, those with a face that is said to be made neutral by a partly filled plane, or with a warning of a field, did no better than predicting no change, and those with a gap of over 6 eV were about 1.2 eV off. The work and the dipole are unchecked. About a fifth of the library was added after this comparison: most of its magnets, ordered alloys and semimetals, every crystal of over 24 atoms, and those with Pr, Nd or a noble gas.", "properties": {"valence offset": {"bar": "missed, with a mean error in a change of 0.92 eV, against a bar of 0.35 and 1.76 for predicting no change", "least_change_taken_as_resolved": "0.95 eV"}, "conduction offset": {"bar": "missed, with a mean error in a change of 0.70 eV, against a bar of 0.35 and 1.42 for predicting no change", "least_change_taken_as_resolved": "0.95 eV"}}}, "known_limit": "Where our DFT code holds a lanthanide's 4f shell in the core, it uses pslibrary's PAW files with an added f projector. That projector was set by agreement with VASP, so a repeat in VASP isn't wholly independent. Our DFT code often warns that a k-mesh, which is shifted off Γ, lacks the crystal's symmetry. For 107 bulk crystals with that warning, the HSE06 gaps were within 0.1 eV of VASP's. Its effect on the slabs is untested.", "warnings": ["The 4f electrons of Gd are held in the core, as for a trivalent atom, by pslibrary's PAW files with an added f projector that was set by agreement with VASP.", "Nothing tests how far the two crystals would react in time, or whether this interface could be grown. Other faces, endings or oxygen contents can give very different values."], "caution": "Some of these results are doubtful; see the notes after them.", "substrate": {"formula": "CaF2", "space_group": "Fm-3m", "lattice_lengths_A": [5.427, 5.427, 5.427], "face": "(110)", "cells_in_the_ending": 1, "outer_planes_before_relaxing": "CaF₂, CaF₂ at 1.9 Å", "on_the_relaxed_bare_face": "each element's outermost atom lies at a depth of 0.0 Å for F and 0.2 Å for Ca", "hse06_gap_eV": 9.49, "r2scan_rvv10_gap_without_spin_orbit_coupling_eV": 7.94, "spin_orbit_coupling_included": false, "bare_ionisation_energy_eV": 8.78, "bare_electron_affinity_eV": -0.71}, "film": {"formula": "GdTaO4", "space_group": "P2/c", "lattice_lengths_A": [5.141, 5.462, 5.326], "face": "(001)", "cells_in_the_ending": 1, "outer_planes_before_relaxing": "O, O at 0.5 Å, GdTa at 1.3 Å, O at 2.1 Å (the cut goes through a plane of O₂, and leaves it partly filled, with O)", "on_the_relaxed_bare_face": "each element's outermost atom lies at a depth of 0.0 Å for O, 1.0 Å for Gd and 1.1 Å for Ta", "note": "The lattice lengths are the unstrained crystal's, and the bare levels the strained film's.", "hse06_gap_eV": 5.6, "r2scan_rvv10_gap_without_spin_orbit_coupling_eV": 4.54, "spin_orbit_coupling_included": true, "bare_ionisation_energy_eV": 8.44, "bare_electron_affinity_eV": 2.84}, "fit": "3 cells of GdTaO₄(001) on 4 of CaF₂(110), with [010] along [001], in 83.3 Å² and 246 atoms; the film is strained by −0.5% and −0.6% in the plane and +0.5% along its normal", "values": {"valence_offset_eV": 1.96, "conduction_offset_eV": -1.93, "work_of_separation_J_per_m2": 1.07, "shortest_distance_across_A": 2.16, "interface_dipole_eV": 1.62, "alignment": "straddling (type I), with the lower conduction edge in GdTaO₄ and the higher valence edge in GdTaO₄"}, "standard_errors": {}, "definitions": {"valence_offset_eV": "The film's valence edge less the substrate's.", "conduction_offset_eV": "The film's conduction edge less the substrate's.", "work_of_separation_J_per_m2": "The energy to part the interface into two relaxed slabs, with the film still strained.", "shortest_distance_across_A": "The shortest distance between an atom of the substrate and one of the film.", "interface_dipole_eV": "How far joining raises the film's levels against the substrate's, from where a common vacuum level puts them."}, "search": ["the learned potential PET-MAD, with D3's dispersion, relaxed 32 placings, and has a work of separation of 1.09 J/m² for this one", "CaF₂ ends, before relaxing and in one cell of its face, in CaF₂, CaF₂ at 1.9 Å", "GdTaO₄ ends, before relaxing and in one cell of its face, in O, O at 0.5 Å, GdTa at 1.3 Å, O at 2.1 Å (the cut goes through a plane of O₂, and leaves it partly filled, with O)", "the potential has no spin, and was given Y in place of Gd"], "other_endings": [], "bonding": "shortest distance across 2.16 Å (Gd–F, the film's atom first); contacts within 1.17 times their covalent radii and 0.7 Å of both atoms' shortest: Gd–F 6.0 per nm² at 2.16–2.89 Å, O–Ca 8.4 per nm² at 2.27–2.69 Å", "structure": {"cell_A": [[0.0, 5.427, 0.0], [-15.349, 0.0, 0.0], [0.0, 0.0, 50.4]], "symbols": "Ca F F Ca F F Ca F F Ca F F Ca F F Ca F F Ca F F Ca F F Ca F F Ca F F Ca F F Ca F F Ca F F Ca F F Ca F F Ca F F Ca F F Ca F F Ca F F Ca F F Ca F F Ca F F Ca F F Ca F F Ca F F Ca F F Ca F F Ca F F Ca F F Ca F F Ca F F Ca F F Ca F F Ca F F Ca F F Ca F F Ca F F Ca F F Ca F F Ca F F O O Gd Ta O O O O Gd Ta O O O O Gd Ta O O O O Gd Ta O O O O Gd Ta O O O O Gd Ta O O O O Gd Ta O O O O Gd Ta O O O O Gd Ta O O O O Gd Ta O O O O Gd Ta O O O O Gd Ta O O O O Gd Ta O O O O Gd Ta O O O O Gd Ta O O O O Gd Ta O O O O Gd Ta O O O O Gd Ta O O O O Gd Ta O O O O Gd Ta O O O O Gd Ta O O", "substrate_atoms": 120, "positions_from_the_learned_potential_A": [[-9.59, 2.71, 6.89], [-11.51, 4.0, 6.71], [-11.51, 1.43, 6.7], [-11.51, 5.43, 8.56], [-9.59, 1.35, 8.66], [-9.59, 4.08, 8.67], [-9.59, 2.71, 10.58], [-11.51, 4.07, 10.55], [-11.51, 1.35, 10.55], [-11.51, 0.0, 12.48], [-9.59, 1.36, 12.48], [-9.59, 4.07, 12.48], [-9.59, 2.71, 14.4], [-11.51, 4.07, 14.4], [-11.51, 1.36, 14.4], [-11.51, 0.0, 16.32], [-9.59, 1.36, 16.32], [-9.59, 4.07, 16.32], [-9.59, 2.71, 18.23], [-11.51, 4.07, 18.23], [-11.51, 1.36, 18.23], [-11.52, 5.4, 20.12], [-9.59, 1.3, 20.16], [-9.64, 4.02, 20.12], [-9.6, 2.61, 22.0], [-11.4, 4.1, 22.19], [-11.56, 1.37, 22.04], [-11.49, 0.17, 23.97], [-9.57, 1.36, 23.88], [-7.4, 3.3, 24.85], [-5.75, 2.71, 6.89], [-7.67, 4.0, 6.71], [-7.67, 1.43, 6.7], [-7.67, 5.43, 8.56], [-5.75, 1.35, 8.66], [-5.75, 4.08, 8.67], [-5.76, 2.71, 10.58], [-7.67, 4.07, 10.55], [-7.67, 1.35, 10.55], [-7.67, 0.0, 12.48], [-5.76, 1.36, 12.48], [-5.76, 4.07, 12.48], [-5.76, 2.71, 14.4], [-7.67, 4.07, 14.4], [-7.67, 1.36, 14.4], [-7.67, 0.0, 16.32], [-5.76, 1.36, 16.32], [-5.76, 4.07, 16.32], [-5.76, 2.71, 18.23], [-7.67, 4.07, 18.23], [-7.67, 1.36, 18.23], [-7.68, 0.01, 20.16], [-5.8, 1.4, 20.12], [-5.81, 4.11, 20.18], [-5.83, 2.84, 22.06], [-8.0, 4.12, 22.13], [-7.6, 1.4, 22.14], [-7.79, 5.39, 24.04], [-4.06, 1.55, 25.11], [-5.82, 4.81, 23.23], [-1.92, 2.71, 6.89], [-3.83, 4.0, 6.71], [-3.83, 1.43, 6.7], [-3.84, 5.43, 8.56], [-1.92, 1.35, 8.66], [-1.92, 4.08, 8.67], [-1.92, 2.71, 10.58], [-3.84, 4.07, 10.55], [-3.84, 1.35, 10.55], [-3.84, 0.0, 12.48], [-1.92, 1.36, 12.48], [-1.92, 4.07, 12.48], [-1.92, 2.71, 14.4], [-3.84, 4.07, 14.4], [-3.84, 1.36, 14.4], [-3.84, 0.0, 16.32], [-1.92, 1.36, 16.32], [-1.92, 4.07, 16.32], [-1.92, 2.71, 18.23], [-3.84, 4.07, 18.23], [-3.84, 1.36, 18.23], [-3.86, 0.03, 20.17], [-1.93, 1.34, 20.17], [-1.82, 4.05, 20.18], [-1.91, 2.63, 22.07], [-3.73, 3.94, 21.94], [-4.1, 1.38, 22.1], [-3.76, 5.21, 23.81], [-1.92, 0.62, 23.04], [-2.09, 3.58, 24.43], [-13.43, 2.71, 6.89], [-15.35, 4.0, 6.71], [-15.35, 1.43, 6.7], [-15.35, 5.43, 8.56], [-13.43, 1.35, 8.66], [-13.43, 4.08, 8.67], [-13.43, 2.71, 10.58], [-15.35, 4.07, 10.55], [-15.35, 1.35, 10.55], [0.0, 0.0, 12.48], [-13.43, 1.36, 12.48], [-13.43, 4.07, 12.48], [-13.43, 2.71, 14.4], [0.0, 4.07, 14.4], [-15.35, 1.36, 14.4], [-15.35, 0.0, 16.32], [-13.43, 1.36, 16.32], [-13.43, 4.07, 16.32], [-13.43, 2.71, 18.23], [-15.35, 4.07, 18.23], [0.0, 1.36, 18.23], [-15.33, 0.0, 20.15], [-13.38, 1.35, 20.13], [-13.41, 4.05, 20.25], [-13.36, 2.7, 22.16], [-15.25, 4.0, 22.26], [-15.16, 1.38, 22.01], [-0.07, 0.04, 23.92], [-13.55, 1.28, 24.16], [-12.61, 3.72, 24.55], [-7.72, 3.99, 43.7], [-10.83, 0.97, 43.52], [-9.34, 2.57, 42.61], [-11.93, 5.2, 42.65], [-8.13, 0.91, 41.89], [-10.61, 4.24, 41.56], [-7.96, 3.73, 41.09], [-10.55, 1.68, 40.83], [-9.16, 5.42, 40.01], [-11.73, 2.9, 40.0], [-7.76, 1.67, 39.19], [-10.38, 3.68, 38.79], [-7.64, 4.28, 38.57], [-10.23, 0.83, 38.14], [-8.86, 2.56, 37.36], [-11.42, 5.05, 37.36], [-7.49, 0.84, 36.59], [-10.08, 4.33, 36.09], [-12.45, 3.67, 35.98], [-9.92, 1.74, 35.48], [-8.55, 0.01, 34.71], [-11.11, 2.95, 34.71], [-12.3, 1.74, 33.93], [-9.77, 3.67, 33.43], [-12.14, 4.33, 33.32], [-9.61, 0.83, 32.82], [-8.25, 2.56, 32.05], [-10.81, 5.05, 32.05], [-11.99, 0.84, 31.27], [-9.47, 4.32, 30.82], [-11.84, 3.65, 30.6], [-9.3, 1.76, 30.21], [-7.99, 0.01, 29.42], [-10.53, 2.88, 29.36], [-11.52, 1.49, 28.61], [-9.29, 3.83, 28.21], [-11.78, 4.19, 27.83], [-9.01, 1.0, 27.58], [-7.75, 2.62, 26.83], [-10.5, 5.42, 26.96], [-11.57, 1.19, 26.02], [-9.86, 4.55, 25.49], [-12.84, 3.99, 43.7], [-0.6, 0.97, 43.52], [-14.46, 2.57, 42.61], [-1.7, 5.2, 42.65], [-13.24, 0.91, 41.89], [-0.38, 4.24, 41.56], [-13.07, 3.73, 41.09], [-0.32, 1.68, 40.83], [-14.27, 5.42, 40.01], [-1.5, 2.9, 40.0], [-12.87, 1.67, 39.19], [-0.15, 3.68, 38.79], [-12.76, 4.28, 38.57], [-15.35, 0.83, 38.14], [-13.98, 2.56, 37.36], [-1.19, 5.05, 37.36], [-12.61, 0.84, 36.59], [-15.2, 4.33, 36.09], [-2.22, 3.67, 35.98], [-15.04, 1.74, 35.48], [-13.67, 0.01, 34.71], [-0.88, 2.95, 34.71], [-2.07, 1.74, 33.93], [-14.89, 3.67, 33.43], [-1.91, 4.33, 33.32], [-14.73, 0.83, 32.82], [-13.36, 2.56, 32.05], [-0.57, 5.05, 32.05], [-1.76, 0.84, 31.27], [-14.59, 4.3, 30.85], [-1.61, 3.64, 30.63], [-14.45, 1.72, 30.22], [-13.1, 0.01, 29.4], [-0.3, 2.87, 29.39], [-1.3, 1.53, 28.5], [-14.4, 3.83, 28.31], [-1.53, 4.22, 27.94], [-14.1, 1.03, 27.54], [-13.13, 2.78, 26.5], [-0.25, 5.4, 27.04], [-1.16, 1.04, 25.83], [-14.89, 4.22, 25.8], [-2.61, 3.99, 43.7], [-5.71, 0.97, 43.52], [-4.23, 2.57, 42.61], [-6.81, 5.2, 42.65], [-3.01, 0.91, 41.89], [-5.49, 4.24, 41.56], [-2.84, 3.73, 41.09], [-5.43, 1.68, 40.83], [-4.04, 5.42, 40.01], [-6.62, 2.9, 40.0], [-2.64, 1.67, 39.19], [-5.27, 3.68, 38.79], [-2.53, 4.28, 38.57], [-5.11, 0.83, 38.14], [-3.75, 2.56, 37.36], [-6.31, 5.05, 37.36], [-2.38, 0.84, 36.59], [-4.96, 4.33, 36.09], [-7.33, 3.67, 35.98], [-4.8, 1.74, 35.48], [-3.44, 0.01, 34.71], [-5.99, 2.95, 34.71], [-7.19, 1.74, 33.93], [-4.66, 3.67, 33.43], [-7.03, 4.33, 33.32], [-4.5, 0.83, 32.82], [-3.13, 2.56, 32.05], [-5.69, 5.05, 32.05], [-6.88, 0.84, 31.27], [-4.35, 4.3, 30.85], [-6.72, 3.66, 30.64], [-4.23, 1.71, 30.25], [-2.88, 0.01, 29.41], [-5.37, 2.91, 29.41], [-6.49, 1.65, 28.52], [-4.12, 3.8, 28.3], [-6.56, 4.28, 27.96], [-3.94, 1.04, 27.64], [-2.8, 2.66, 26.48], [-5.3, 5.37, 26.9], [-6.6, 0.82, 25.9], [-4.43, 4.22, 25.78]], "relaxed_positions_A": [[-9.59, 2.71, 6.89], [-11.51, 4.0, 6.71], [-11.51, 1.43, 6.7], [-11.51, 5.43, 8.56], [-9.59, 1.35, 8.66], [-9.59, 4.08, 8.67], [-9.59, 2.71, 10.58], [-11.51, 4.07, 10.55], [-11.51, 1.35, 10.55], [-11.51, 0.0, 12.48], [-9.59, 1.36, 12.48], [-9.59, 4.07, 12.48], [-9.59, 2.71, 14.4], [-11.51, 4.07, 14.4], [-11.51, 1.36, 14.4], [-11.51, 0.0, 16.32], [-9.59, 1.36, 16.32], [-9.59, 4.07, 16.32], [-9.59, 2.71, 18.23], [-11.51, 4.07, 18.23], [-11.51, 1.36, 18.23], [-11.51, 5.4, 20.12], [-9.59, 1.3, 20.15], [-9.63, 4.02, 20.1], [-9.59, 2.6, 21.99], [-11.38, 4.09, 22.14], [-11.55, 1.35, 22.03], [-11.49, 0.13, 23.94], [-9.57, 1.3, 23.83], [-7.39, 3.25, 24.72], [-5.75, 2.71, 6.89], [-7.67, 4.0, 6.71], [-7.67, 1.43, 6.7], [-7.67, 5.43, 8.56], [-5.75, 1.35, 8.66], [-5.75, 4.08, 8.67], [-5.76, 2.71, 10.58], [-7.67, 4.07, 10.55], [-7.67, 1.35, 10.55], [-7.67, 0.0, 12.48], [-5.76, 1.36, 12.48], [-5.76, 4.07, 12.48], [-5.76, 2.71, 14.4], [-7.67, 4.07, 14.4], [-7.67, 1.36, 14.4], [-7.67, 0.0, 16.32], [-5.76, 1.36, 16.32], [-5.76, 4.07, 16.32], [-5.76, 2.71, 18.23], [-7.67, 4.07, 18.23], [-7.67, 1.36, 18.23], [-7.67, 0.01, 20.16], [-5.79, 1.39, 20.11], [-5.81, 4.1, 20.17], [-5.82, 2.84, 22.07], [-8.01, 4.13, 22.1], [-7.59, 1.41, 22.1], [-7.76, 5.39, 24.01], [-4.05, 1.59, 25.04], [-5.81, 4.85, 23.17], [-1.92, 2.71, 6.89], [-3.83, 4.0, 6.71], [-3.83, 1.43, 6.7], [-3.84, 5.43, 8.56], [-1.92, 1.35, 8.66], [-1.92, 4.08, 8.67], [-1.92, 2.71, 10.58], [-3.84, 4.07, 10.55], [-3.84, 1.35, 10.55], [-3.84, 0.0, 12.48], [-1.92, 1.36, 12.48], [-1.92, 4.07, 12.48], [-1.92, 2.71, 14.4], [-3.84, 4.07, 14.4], [-3.84, 1.36, 14.4], [-3.84, 0.0, 16.32], [-1.92, 1.36, 16.32], [-1.92, 4.07, 16.32], [-1.92, 2.71, 18.23], [-3.84, 4.07, 18.23], [-3.84, 1.36, 18.23], [-3.85, 0.03, 20.18], [-1.93, 1.34, 20.15], [-1.83, 4.05, 20.16], [-1.91, 2.63, 22.07], [-3.73, 3.94, 21.93], [-4.08, 1.39, 22.07], [-3.75, 5.23, 23.79], [-1.91, 0.58, 22.96], [-2.09, 3.57, 24.36], [-13.43, 2.71, 6.89], [-15.35, 4.0, 6.71], [-15.35, 1.43, 6.7], [-15.35, 5.43, 8.56], [-13.43, 1.35, 8.66], [-13.43, 4.08, 8.67], [-13.43, 2.71, 10.58], [-15.35, 4.07, 10.55], [-15.35, 1.35, 10.55], [0.0, 0.0, 12.48], [-13.43, 1.36, 12.48], [-13.43, 4.07, 12.48], [-13.43, 2.71, 14.4], [0.0, 4.07, 14.4], [-15.35, 1.36, 14.4], [-15.35, 0.0, 16.32], [-13.43, 1.36, 16.32], [-13.43, 4.07, 16.32], [-13.43, 2.71, 18.23], [-15.35, 4.07, 18.23], [0.0, 1.36, 18.23], [-15.33, 0.0, 20.16], [-13.38, 1.34, 20.11], [-13.41, 4.05, 20.23], [-13.35, 2.7, 22.16], [-15.24, 4.01, 22.21], [-15.17, 1.4, 21.99], [-0.07, 0.01, 23.89], [-13.54, 1.23, 24.1], [-12.65, 3.69, 24.46], [-7.75, 4.01, 43.73], [-10.85, 0.98, 43.55], [-9.37, 2.59, 42.64], [-11.95, 5.21, 42.68], [-8.15, 0.92, 41.92], [-10.63, 4.25, 41.59], [-7.98, 3.74, 41.12], [-10.57, 1.69, 40.85], [-9.18, 5.43, 40.03], [-11.76, 2.91, 40.03], [-7.78, 1.68, 39.22], [-10.41, 3.69, 38.81], [-7.67, 4.29, 38.6], [-10.25, 0.85, 38.17], [-8.89, 2.58, 37.39], [-11.45, 5.06, 37.39], [-7.52, 0.85, 36.61], [-10.1, 4.34, 36.12], [-12.47, 3.68, 36.01], [-9.94, 1.75, 35.51], [-8.58, 0.02, 34.73], [-11.14, 2.97, 34.73], [-12.33, 1.75, 33.96], [-9.8, 3.68, 33.46], [-12.17, 4.34, 33.35], [-9.64, 0.85, 32.85], [-8.27, 2.58, 32.08], [-10.83, 5.06, 32.07], [-12.02, 0.85, 31.3], [-9.51, 4.34, 30.84], [-11.87, 3.67, 30.6], [-9.34, 1.77, 30.21], [-7.99, 0.03, 29.42], [-10.55, 2.91, 29.37], [-11.54, 1.54, 28.57], [-9.31, 3.84, 28.22], [-11.78, 4.21, 27.83], [-9.02, 1.01, 27.56], [-7.77, 2.66, 26.77], [-10.48, 5.41, 26.94], [-11.56, 1.14, 25.97], [-9.82, 4.51, 25.5], [-12.87, 4.01, 43.73], [-0.62, 0.98, 43.55], [-14.48, 2.59, 42.64], [-1.72, 5.21, 42.68], [-13.27, 0.92, 41.92], [-0.4, 4.25, 41.59], [-13.1, 3.74, 41.12], [-0.34, 1.69, 40.85], [-14.3, 5.43, 40.03], [-1.52, 2.91, 40.03], [-12.9, 1.68, 39.22], [-0.17, 3.69, 38.81], [-12.78, 4.29, 38.6], [-15.37, 0.85, 38.17], [-14.0, 2.58, 37.39], [-1.21, 5.06, 37.39], [-12.63, 0.85, 36.61], [-15.22, 4.34, 36.12], [-2.24, 3.68, 36.01], [-15.06, 1.75, 35.51], [-13.7, 0.02, 34.73], [-0.9, 2.97, 34.73], [-2.09, 1.75, 33.96], [-14.91, 3.68, 33.46], [-1.93, 4.34, 33.35], [-14.75, 0.85, 32.85], [-13.39, 2.58, 32.08], [-0.6, 5.06, 32.07], [-1.78, 0.85, 31.3], [-14.63, 4.31, 30.86], [-1.64, 3.65, 30.63], [-14.5, 1.72, 30.22], [-13.11, 0.02, 29.41], [-0.33, 2.9, 29.39], [-1.31, 1.56, 28.46], [-14.41, 3.83, 28.3], [-1.54, 4.25, 27.94], [-14.11, 1.01, 27.51], [-13.11, 2.78, 26.5], [-0.26, 5.39, 27.01], [-1.18, 1.0, 25.79], [-14.9, 4.2, 25.77], [-2.63, 4.01, 43.73], [-5.74, 0.98, 43.55], [-4.25, 2.59, 42.64], [-6.84, 5.21, 42.68], [-3.04, 0.92, 41.92], [-5.52, 4.25, 41.59], [-2.86, 3.74, 41.12], [-5.46, 1.69, 40.85], [-4.06, 5.43, 40.03], [-6.64, 2.91, 40.03], [-2.66, 1.68, 39.22], [-5.29, 3.69, 38.81], [-2.55, 4.29, 38.6], [-5.14, 0.85, 38.17], [-3.77, 2.58, 37.39], [-6.33, 5.06, 37.39], [-2.4, 0.85, 36.61], [-4.99, 4.34, 36.12], [-7.36, 3.68, 36.01], [-4.83, 1.75, 35.51], [-3.46, 0.02, 34.73], [-6.02, 2.97, 34.73], [-7.21, 1.75, 33.96], [-4.68, 3.68, 33.46], [-7.05, 4.34, 33.35], [-4.52, 0.85, 32.85], [-3.15, 2.58, 32.08], [-5.71, 5.06, 32.07], [-6.9, 0.85, 31.3], [-4.38, 4.31, 30.85], [-6.75, 3.68, 30.63], [-4.27, 1.72, 30.25], [-2.9, 0.02, 29.42], [-5.39, 2.93, 29.41], [-6.49, 1.66, 28.49], [-4.14, 3.82, 28.29], [-6.57, 4.29, 27.94], [-3.94, 1.04, 27.61], [-2.78, 2.67, 26.47], [-5.3, 5.38, 26.89], [-6.62, 0.8, 25.88], [-4.45, 4.24, 25.75]], "largest_force_eV_per_A": 0.019}, "notes_on_the_results": {"warnings": ["GdTaO₄'s bare levels, and so the dipole, are those of its partly filled plane, and may be far from a real surface's. So may the line-up, where the crystals hardly bond.", "The joined cell has rearranged, moving an atom of F in CaF₂ by 2.5 Å, and another search could end elsewhere.", "The crystals have begun to react or mix, and the values include that. These atoms have lost at least half of their shortest bonds to their own crystal, and are bonded to the other: 2 F of CaF₂ (from Ca to Gd)."]}, "run_times": ["structure search with the learned potential PET-MAD and D3 (246 atoms): 1,124 s on 16 vCPUs (AMD EPYC).", "r²SCAN+rVV10 potentials and edges of a bulk crystal in our DFT code (3 atoms): 9 s on 16 vCPUs (Intel Xeon).", "HSE06 band edges of a bulk crystal in our DFT code (3 atoms): 5 s on 16 vCPUs (Intel Xeon).", "r²SCAN+rVV10 potentials and edges of a bulk crystal in our DFT code (12 atoms): 5 s on 16 vCPUs (AMD EPYC).", "HSE06 band edges of a bulk crystal in our DFT code (12 atoms): 31 s on 16 vCPUs (AMD EPYC).", "r²SCAN+rVV10 relaxation of a slab in our DFT code, 2 runs (126 to 246 atoms): 431 to 4,158 s each on 16 vCPUs (AMD EPYC).", "r²SCAN+rVV10 single point of a slab in our DFT code, 2 runs (126 to 246 atoms): 248 to 1,162 s each on 16 vCPUs (AMD EPYC).", "r²SCAN+rVV10 relaxation of a slab in our DFT code (120 atoms): 145 s on 16 vCPUs (AMD EPYC).", "r²SCAN+rVV10 single point of a slab in our DFT code (120 atoms): 94 s on 16 vCPUs (AMD EPYC)."]}